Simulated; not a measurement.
{"material": "I-42d AgInSe₂(103) on Ibam SiSe₂(110)", "family": "junctions of semiconductors and insulators", "design": {"substrate": "SiSe2", "film": "AgInSe2", "fit": 1}, "method": "One abrupt interface between two stoichiometric slabs in vacuum, at 0 K, with the film strained to the substrate. Indices are on the axes of each space group's standard setting. Each crystal was relaxed beforehand in r²SCAN+rVV10 in VASP. The learned potential PET-MAD ranked its faces and endings, and with D3 chose the arrangement, and but for magnetic metals and some other magnets set the film's thinning and inner displacements and each slab's far face, which DFT holds as they are. r²SCAN+rVV10 in our DFT code (PAW, 480 eV, dipole correction) relaxed up to 6 Å on each side of the interface, and the same atoms of each slab alone, for up to three pairs of endings. The values are those of the pair with the highest work of separation less the cost of its two cuts, which is the potential's less what the bare slabs gain in DFT. Band edges are those of the unstrained bulk crystals in HSE06, plus any spin–orbit shift from r²SCAN in VASP, lined up by the atoms' potentials in each slab's middle, and followed to the interface along any field there.", "check_against_measurements": {"summary": "The valence offsets were compared with published measurements on 103 pairs, whatever face was measured, and the conduction offsets on 40, many of them derived from measured gaps. They were 0.91 and 0.93 eV off (root mean square). Half of the valence offsets were within 0.38 eV, but 19 missed by over 1 eV, and the worst by 3.9 eV. Sorted afterwards, those with a face that is said to be made neutral by a partly filled plane, or with a warning of a field, did no better than predicting no change, and those with a gap of over 6 eV were about 1.2 eV off. The work and the dipole are unchecked. About a fifth of the library was added after this comparison: most of its magnets, ordered alloys and semimetals, every crystal of over 24 atoms, and those with Pr, Nd or a noble gas.", "properties": {"valence offset": {"bar": "missed, with a mean error in a change of 0.92 eV, against a bar of 0.35 and 1.76 for predicting no change", "least_change_taken_as_resolved": "0.95 eV"}, "conduction offset": {"bar": "missed, with a mean error in a change of 0.70 eV, against a bar of 0.35 and 1.42 for predicting no change", "least_change_taken_as_resolved": "0.95 eV"}}}, "known_limit": "Our DFT code often warns that a k-mesh, which is shifted off Γ, lacks the crystal's symmetry. For 107 bulk crystals with that warning, the HSE06 gaps were within 0.1 eV of VASP's. Its effect on the slabs is untested.", "warnings": ["Nothing tests how far the two crystals would react in time, or whether this interface could be grown. Other faces, endings or oxygen contents can give very different values."], "substrate": {"formula": "SiSe2", "space_group": "Ibam", "lattice_lengths_A": [6.008, 9.642, 5.851], "face": "(110)", "cells_in_the_ending": 1, "outer_planes_before_relaxing": "Se, Se at 1.3 Å, Si₂ at 1.7 Å, Se at 2.2 Å", "on_the_relaxed_bare_face": "each element's outermost atom lies at a depth of 0.0 Å for Se and 1.7 Å for Si", "hse06_gap_eV": 2.66, "r2scan_rvv10_gap_without_spin_orbit_coupling_eV": 2.04, "spin_orbit_coupling_included": true, "bare_ionisation_energy_eV": 6.19, "bare_electron_affinity_eV": 3.53}, "film": {"formula": "AgInSe2", "space_group": "I-42d", "lattice_lengths_A": [6.128, 6.128, 11.779], "face": "(103)", "cells_in_the_ending": 1, "outer_planes_before_relaxing": "Ag, Se at 0.4 Å, Ag at 0.8 Å, Se at 1.2 Å", "on_the_relaxed_bare_face": "each element's outermost atom lies at a depth of 0.0 Å for Se, 0.8 Å for Ag and 1.9 Å for In", "note": "The lattice lengths are the unstrained crystal's, and the bare levels the strained film's.", "hse06_gap_eV": 0.88, "r2scan_rvv10_gap_without_spin_orbit_coupling_eV": 0.36, "spin_orbit_coupling_included": true, "bare_ionisation_energy_eV": 5.98, "bare_electron_affinity_eV": 5.1}, "fit": "2 cells of AgInSe₂(103) on 4 of SiSe₂(110), with [010] along [001], in 132.9 Å² and 208 atoms; the film is strained by +4.1% and −4.5% in the plane and +1.0% along its normal", "values": {"valence_offset_eV": 0.82, "conduction_offset_eV": -0.96, "work_of_separation_J_per_m2": 0.23, "shortest_distance_across_A": 2.72, "interface_dipole_eV": 0.61, "alignment": "straddling (type I), with the lower conduction edge in AgInSe₂ and the higher valence edge in AgInSe₂"}, "standard_errors": {}, "definitions": {"valence_offset_eV": "The film's valence edge less the substrate's.", "conduction_offset_eV": "The film's conduction edge less the substrate's.", "work_of_separation_J_per_m2": "The energy to part the interface into two relaxed slabs, with the film still strained.", "shortest_distance_across_A": "The shortest distance between an atom of the substrate and one of the film.", "interface_dipole_eV": "How far joining raises the film's levels against the substrate's, from where a common vacuum level puts them."}, "search": ["the learned potential PET-MAD, with D3's dispersion, relaxed 32 placings of 2 pairs of endings, and has a work of separation of 0.25 J/m² for this one", "SiSe₂ ends, before relaxing and in one cell of its face, in Se, Se at 1.3 Å, Si₂ at 1.7 Å, Se at 2.2 Å", "AgInSe₂ ends, before relaxing and in one cell of its face, in Ag, Se at 0.4 Å, Ag at 0.8 Å, Se at 1.2 Å"], "other_endings": ["in the same DFT with AgInSe₂ ending in Se, In at 0.4 Å, Se at 0.8 Å, In at 1.3 Å, which ranks 0.03 J/m² behind: valence offset +0.38 eV, conduction offset −1.39 eV, dipole +0.54 eV and work of separation 0.20 J/m², with a bare ionisation energy of 6.35 eV for AgInSe₂ and In–Se nearest across (its joined cell's furthest atom, of Se, moved 0.80 Å)"], "bonding": "shortest distance across 2.72 Å (Ag–Se, the film's atom first); contacts within 1.17 times their covalent radii and 0.7 Å of both atoms' shortest: Ag–Se 2.3 per nm² at 2.72–3.06 Å", "structure": {"cell_A": [[5.851, 0.0, 0.0], [0.0, 22.72, 0.0], [0.0, 0.0, 57.6]], "symbols": "Se Se Si Si Se Se Se Se Si Si Se Se Se Se Si Si Se Se Se Se Si Si Se Se Se Se Si Si Se Se Se Se Si Si Se Se Se Se Si Si Se Se Se Se Si Si Se Se Se Se Si Si Se Se Se Se Si Si Se Se Se Se Si Si Se Se Se Se Si Si Se Se Se Se Si Si Se Se Se Se Si Si Se Se Se Se Si Si Se Se Se Se Si Si Se Se Se In Se In Se Ag Se Ag Se In Se In Se Ag Se Ag Se In Se In Se Ag Se Ag Se In Se In Se Ag Se Ag Se In Se In Se Ag Se Ag Se In Se In Se Ag Se Ag Se In Se In Se Ag Se Ag Se In Se In Se Ag Se Ag Se In Se In Se Ag Se Ag Se In Se In Se Ag Se Ag Se In Se In Se Ag Se Ag Se In Se In Se Ag Se Ag Se In Se In Se Ag Se Ag Se In Se In Se Ag Se Ag", "substrate_atoms": 96, "positions_from_the_learned_potential_A": [[5.83, 3.57, 7.09], [2.91, 5.56, 8.43], [4.37, 3.85, 8.81], [1.44, 3.85, 8.82], [2.9, 2.14, 9.17], [5.83, 4.13, 10.54], [0.0, 0.34, 12.21], [2.93, 2.37, 13.48], [4.39, 0.67, 13.93], [1.46, 0.67, 13.93], [0.0, 4.66, 14.39], [0.0, 1.01, 15.65], [2.93, 2.84, 17.31], [0.0, 4.87, 18.58], [1.46, 3.18, 19.03], [4.39, 3.18, 19.03], [0.0, 1.48, 19.49], [2.93, 3.51, 20.75], [5.24, 5.58, 22.32], [0.01, 1.93, 23.62], [1.51, 0.29, 24.13], [4.43, 0.24, 24.12], [2.29, 4.19, 24.42], [2.99, 0.67, 25.82], [2.91, 9.25, 7.09], [5.83, 11.24, 8.43], [1.44, 9.53, 8.81], [4.37, 9.53, 8.82], [5.83, 7.82, 9.17], [2.91, 9.81, 10.54], [2.93, 6.02, 12.21], [0.0, 8.05, 13.48], [1.46, 6.35, 13.93], [4.39, 6.35, 13.93], [2.93, 10.34, 14.39], [2.93, 6.69, 15.65], [0.0, 8.52, 17.31], [2.93, 10.55, 18.58], [4.39, 8.86, 19.03], [1.46, 8.86, 19.03], [2.93, 7.16, 19.49], [0.0, 9.19, 20.75], [2.67, 11.11, 22.54], [2.29, 7.6, 23.66], [3.75, 5.88, 24.02], [0.82, 5.9, 24.06], [5.55, 9.95, 24.86], [5.17, 6.2, 25.76], [5.83, 14.93, 7.09], [2.91, 16.92, 8.43], [4.37, 15.21, 8.81], [1.44, 15.21, 8.82], [2.9, 13.5, 9.17], [5.83, 15.49, 10.54], [0.0, 11.7, 12.21], [2.93, 13.73, 13.48], [4.39, 12.03, 13.93], [1.46, 12.03, 13.93], [0.0, 16.02, 14.39], [0.0, 12.37, 15.65], [2.93, 14.2, 17.31], [0.0, 16.23, 18.58], [1.46, 14.54, 19.03], [4.39, 14.54, 19.03], [0.0, 12.84, 19.49], [2.93, 14.87, 20.75], [0.51, 16.82, 22.31], [5.62, 13.25, 23.62], [1.18, 11.56, 24.2], [4.14, 11.63, 24.21], [3.46, 15.68, 24.56], [2.64, 12.23, 25.87], [2.91, 20.61, 7.09], [5.83, 22.6, 8.43], [1.44, 20.89, 8.81], [4.37, 20.89, 8.82], [5.83, 19.18, 9.17], [2.91, 21.17, 10.54], [2.93, 17.38, 12.21], [0.0, 19.41, 13.48], [1.46, 17.71, 13.93], [4.39, 17.71, 13.93], [2.93, 21.7, 14.39], [2.93, 18.05, 15.65], [0.0, 19.88, 17.31], [2.93, 21.91, 18.58], [4.39, 20.22, 19.03], [1.46, 20.22, 19.03], [2.93, 18.52, 19.49], [0.0, 20.55, 20.75], [2.95, 22.55, 22.43], [3.48, 18.98, 23.4], [4.93, 17.33, 24.0], [2.02, 17.32, 23.94], [0.07, 21.32, 24.69], [0.59, 17.83, 25.64], [1.21, 5.13, 50.51], [2.47, 6.71, 49.15], [1.6, 9.17, 49.43], [5.6, 22.36, 48.05], [4.6, 1.96, 48.31], [0.59, 4.17, 48.25], [4.46, 6.3, 47.56], [0.19, 8.43, 47.31], [1.8, 22.07, 46.57], [3.05, 1.68, 46.26], [1.53, 3.74, 45.86], [3.05, 5.86, 45.44], [1.55, 7.96, 45.03], [2.98, 10.16, 44.63], [4.5, 0.99, 44.18], [0.07, 3.18, 43.74], [4.5, 5.38, 43.37], [0.09, 7.52, 42.91], [4.5, 9.66, 42.52], [3.01, 0.45, 42.11], [1.58, 2.58, 41.66], [2.98, 4.79, 41.29], [1.57, 6.98, 40.84], [3.0, 9.17, 40.4], [4.5, 0.01, 40.03], [0.09, 2.15, 39.57], [4.5, 4.29, 39.18], [0.09, 6.44, 38.77], [4.51, 8.57, 38.32], [2.98, 22.14, 37.95], [1.57, 1.61, 37.5], [3.0, 3.8, 37.06], [1.58, 6.0, 36.69], [3.01, 8.14, 36.24], [1.58, 10.29, 35.84], [0.09, 1.07, 35.44], [4.51, 3.2, 34.98], [0.06, 5.41, 34.61], [4.5, 7.6, 34.17], [0.07, 9.79, 33.72], [1.58, 0.63, 33.35], [3.01, 2.77, 32.9], [1.56, 4.89, 32.49], [3.1, 7.0, 32.05], [1.6, 9.1, 31.69], [5.67, 22.69, 31.45], [4.44, 2.23, 30.78], [0.4, 4.35, 30.19], [4.59, 6.51, 30.0], [0.33, 8.58, 29.47], [1.41, 22.15, 29.32], [2.43, 1.83, 29.21], [1.31, 3.59, 27.88], [2.56, 5.78, 28.45], [1.62, 8.01, 27.39], [2.98, 10.11, 27.51], [4.14, 16.49, 50.51], [5.4, 18.07, 49.15], [4.53, 20.53, 49.43], [2.68, 11.0, 48.05], [1.67, 13.32, 48.31], [3.52, 15.53, 48.25], [1.54, 17.66, 47.56], [3.11, 19.79, 47.31], [4.73, 10.71, 46.57], [0.13, 13.04, 46.26], [4.46, 15.1, 45.86], [0.12, 17.22, 45.44], [4.48, 19.32, 45.03], [0.06, 21.52, 44.63], [1.57, 12.35, 44.18], [3.0, 14.54, 43.74], [1.58, 16.74, 43.37], [3.01, 18.88, 42.91], [1.58, 21.02, 42.52], [0.09, 11.81, 42.11], [4.51, 13.94, 41.66], [0.06, 16.15, 41.29], [4.5, 18.34, 40.84], [0.07, 20.53, 40.4], [1.58, 11.37, 40.03], [3.01, 13.51, 39.57], [1.58, 15.65, 39.18], [3.01, 17.8, 38.77], [1.58, 19.93, 38.32], [0.06, 10.78, 37.95], [4.5, 12.97, 37.5], [0.07, 15.16, 37.06], [4.5, 17.36, 36.69], [0.09, 19.5, 36.24], [4.5, 21.65, 35.84], [3.01, 12.43, 35.44], [1.58, 14.56, 34.98], [2.98, 16.77, 34.61], [1.57, 18.96, 34.17], [3.0, 21.15, 33.72], [4.5, 11.99, 33.35], [0.09, 14.13, 32.9], [4.43, 16.21, 32.47], [0.08, 18.32, 32.12], [4.4, 20.4, 31.64], [3.02, 11.27, 31.22], [1.68, 13.59, 30.88], [3.25, 15.78, 30.11], [1.44, 17.81, 29.99], [2.92, 19.95, 29.55], [4.74, 10.83, 29.23], [5.61, 13.27, 29.23], [4.35, 14.92, 27.89], [5.18, 17.39, 28.38], [3.84, 19.39, 27.28], [5.69, 21.07, 27.64]], "relaxed_positions_A": [[5.83, 3.57, 7.09], [2.91, 5.56, 8.43], [4.37, 3.85, 8.81], [1.44, 3.85, 8.82], [2.9, 2.14, 9.17], [5.83, 4.13, 10.54], [0.0, 0.34, 12.21], [2.93, 2.37, 13.48], [4.39, 0.67, 13.93], [1.46, 0.67, 13.93], [0.0, 4.66, 14.39], [0.0, 1.01, 15.65], [2.93, 2.84, 17.31], [0.0, 4.87, 18.58], [1.46, 3.18, 19.03], [4.39, 3.18, 19.03], [0.0, 1.48, 19.49], [2.93, 3.51, 20.75], [5.26, 5.59, 22.32], [0.02, 1.93, 23.62], [1.53, 0.3, 24.13], [4.45, 0.24, 24.12], [2.31, 4.2, 24.44], [3.01, 0.66, 25.83], [2.91, 9.25, 7.09], [5.83, 11.24, 8.43], [1.44, 9.53, 8.81], [4.37, 9.53, 8.82], [5.83, 7.82, 9.17], [2.91, 9.81, 10.54], [2.93, 6.02, 12.21], [0.0, 8.05, 13.48], [1.46, 6.35, 13.93], [4.39, 6.35, 13.93], [2.93, 10.34, 14.39], [2.93, 6.69, 15.65], [0.0, 8.52, 17.31], [2.93, 10.55, 18.58], [4.39, 8.86, 19.03], [1.46, 8.86, 19.03], [2.93, 7.16, 19.49], [0.0, 9.19, 20.75], [2.67, 11.12, 22.52], [2.31, 7.6, 23.66], [3.77, 5.89, 24.02], [0.84, 5.91, 24.08], [5.55, 9.95, 24.85], [5.18, 6.2, 25.77], [5.83, 14.93, 7.09], [2.91, 16.92, 8.43], [4.37, 15.21, 8.81], [1.44, 15.21, 8.82], [2.9, 13.5, 9.17], [5.83, 15.49, 10.54], [0.0, 11.7, 12.21], [2.93, 13.73, 13.48], [4.39, 12.03, 13.93], [1.46, 12.03, 13.93], [0.0, 16.02, 14.39], [0.0, 12.37, 15.65], [2.93, 14.2, 17.31], [0.0, 16.23, 18.58], [1.46, 14.54, 19.03], [4.39, 14.54, 19.03], [0.0, 12.84, 19.49], [2.93, 14.87, 20.75], [0.5, 16.84, 22.3], [5.62, 13.25, 23.61], [1.18, 11.57, 24.2], [4.14, 11.63, 24.2], [3.44, 15.68, 24.55], [2.64, 12.22, 25.86], [2.91, 20.61, 7.09], [5.83, 22.6, 8.43], [1.44, 20.89, 8.81], [4.37, 20.89, 8.82], [5.83, 19.18, 9.17], [2.91, 21.17, 10.54], [2.93, 17.38, 12.21], [0.0, 19.41, 13.48], [1.46, 17.71, 13.93], [4.39, 17.71, 13.93], [2.93, 21.7, 14.39], [2.93, 18.05, 15.65], [0.0, 19.88, 17.31], [2.93, 21.91, 18.58], [4.39, 20.22, 19.03], [1.46, 20.22, 19.03], [2.93, 18.52, 19.49], [0.0, 20.55, 20.75], [2.97, 22.58, 22.42], [3.46, 18.99, 23.41], [4.92, 17.33, 24.01], [2.0, 17.33, 23.94], [0.1, 21.31, 24.66], [0.58, 17.81, 25.65], [1.2, 5.1, 50.51], [2.46, 6.68, 49.15], [1.59, 9.14, 49.44], [5.59, 22.34, 48.05], [4.58, 1.93, 48.32], [0.58, 4.15, 48.26], [4.45, 6.28, 47.56], [0.17, 8.41, 47.32], [1.79, 22.04, 46.58], [3.04, 1.65, 46.27], [1.52, 3.71, 45.87], [3.03, 5.83, 45.45], [1.54, 7.94, 45.04], [2.97, 10.13, 44.63], [4.49, 0.97, 44.19], [0.06, 3.16, 43.74], [4.49, 5.35, 43.37], [0.07, 7.49, 42.92], [4.49, 9.64, 42.52], [3.0, 0.42, 42.12], [1.57, 2.56, 41.66], [2.97, 4.76, 41.3], [1.56, 6.96, 40.85], [2.98, 9.15, 40.4], [4.49, -0.01, 40.03], [0.07, 2.12, 39.58], [4.49, 4.27, 39.19], [0.07, 6.41, 38.78], [4.49, 8.55, 38.32], [2.97, 22.11, 37.96], [1.56, 1.59, 37.51], [2.98, 3.78, 37.07], [1.56, 5.98, 36.7], [3.0, 8.11, 36.24], [1.56, 10.26, 35.85], [0.07, 1.04, 35.44], [4.49, 3.18, 34.99], [0.04, 5.38, 34.62], [4.49, 7.58, 34.17], [0.06, 9.77, 33.73], [1.56, 0.61, 33.36], [3.0, 2.74, 32.9], [1.56, 4.88, 32.49], [3.09, 6.99, 32.06], [1.6, 9.1, 31.68], [5.69, 22.7, 31.42], [4.44, 2.23, 30.78], [0.4, 4.38, 30.17], [4.57, 6.5, 29.99], [0.31, 8.56, 29.48], [1.41, 22.15, 29.29], [2.44, 1.82, 29.21], [1.3, 3.58, 27.88], [2.51, 5.79, 28.43], [1.62, 8.02, 27.38], [3.03, 10.08, 27.49], [4.12, 16.46, 50.51], [5.39, 18.04, 49.15], [4.52, 20.5, 49.44], [2.66, 10.98, 48.05], [1.66, 13.29, 48.32], [3.5, 15.51, 48.26], [1.52, 17.64, 47.56], [3.1, 19.77, 47.32], [4.72, 10.68, 46.58], [0.11, 13.01, 46.27], [4.44, 15.07, 45.87], [0.11, 17.19, 45.45], [4.46, 19.3, 45.04], [0.04, 21.49, 44.63], [1.56, 12.33, 44.19], [2.98, 14.52, 43.74], [1.56, 16.71, 43.37], [3.0, 18.85, 42.92], [1.56, 21.0, 42.52], [0.07, 11.78, 42.12], [4.49, 13.92, 41.66], [0.04, 16.12, 41.3], [4.49, 18.32, 40.85], [0.06, 20.51, 40.4], [1.56, 11.35, 40.03], [3.0, 13.48, 39.58], [1.56, 15.63, 39.19], [3.0, 17.77, 38.78], [1.57, 19.91, 38.32], [0.04, 10.75, 37.96], [4.49, 12.95, 37.51], [0.06, 15.14, 37.07], [4.49, 17.34, 36.7], [0.07, 19.47, 36.24], [4.49, 21.62, 35.85], [3.0, 12.4, 35.44], [1.57, 14.54, 34.99], [2.97, 16.74, 34.62], [1.56, 18.94, 34.17], [2.98, 21.13, 33.73], [4.49, 11.97, 33.36], [0.07, 14.1, 32.9], [4.42, 16.19, 32.47], [0.06, 18.31, 32.13], [4.41, 20.4, 31.65], [3.02, 11.27, 31.21], [1.67, 13.59, 30.89], [3.23, 15.8, 30.09], [1.42, 17.81, 29.99], [2.9, 19.95, 29.57], [4.75, 10.83, 29.23], [5.61, 13.26, 29.24], [4.34, 14.91, 27.9], [5.14, 17.37, 28.4], [3.85, 19.39, 27.3], [5.73, 21.07, 27.57]], "largest_force_eV_per_A": 0.018}, "notes_on_the_results": {"warnings": ["Alone, the slab of AgInSe₂ has rearranged, moving an atom of Ag by 1.3 Å, much as in the joined cell. Its bare levels are that slab's, and the work is measured against it."]}, "run_times": ["structure search with the learned potential PET-MAD and D3 (208 atoms): 350 s on 16 vCPUs (AMD EPYC).", "r²SCAN+rVV10 potentials and edges of a bulk crystal in our DFT code, 2 runs (6 to 8 atoms): 6 to 7 s each on 16 vCPUs (AMD EPYC).", "HSE06 band edges of a bulk crystal in our DFT code, 2 runs (6 to 8 atoms): 11 to 14 s each on 16 vCPUs (AMD EPYC).", "r²SCAN+rVV10 relaxation of a slab in our DFT code, 2 runs (208 atoms): 590 to 1,139 s each on 60 vCPUs (Intel Xeon).", "r²SCAN+rVV10 single point of a slab in our DFT code, 2 runs (208 atoms): 348 to 596 s each on 60 vCPUs (Intel Xeon).", "r²SCAN+rVV10 relaxation of a slab in our DFT code, 3 runs (96 to 112 atoms): 356 to 689 s each on 16 vCPUs (Intel Xeon).", "r²SCAN+rVV10 single point of a slab in our DFT code, 3 runs (96 to 112 atoms): 86 to 274 s each on 16 vCPUs (AMD EPYC, Intel Xeon)."]}